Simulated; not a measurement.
{"series": "Adsorption of CO on metals with adsorbed O, beyond DFT", "what_changes": "the metal, with its usual cover of O", "about": "These values are gathered from the members' own records, and the series may have further members that aren't given here. A pair of members is compared in the methods that have both. The methods disagree on it if two put it in opposite orders, each by more than any stated margin, and it's otherwise too close to tell if one is within that margin. Signs are counted likewise. A percentage is null where the mean size is within the margin. Agreement between methods doesn't show that they're right.", "quantities": [{"quantity": "adsorption energy, in eV", "methods_and_checks": ["Plane-wave PAW DFT, with one adsorbate in a periodic slab's cell. A learned potential proposed the poses, r²SCAN+rVV10 relaxed the best, and the other functionals took its lowest structure, which they relaxed again on metals and left as it was elsewhere, so another form may be lower in them. Each value is for the lowest structure found in which the adsorbate stays whole, counted from the clean slab and the free adsorbate, and is negative for binding. A member that reacted in every start, or in effect in its lowest structure, is missing. Reactions weren't searched for and no barrier was calculated, so a member with no remark on a lower product may be only metastable too. Members can also differ in their cell, as each one's coverage shows, and unlike surfaces in their slab's thickness and in how fully they're ended. The methods beyond DFT are single points on r²SCAN+rVV10's structures. The RPA takes the whole slab and PBEsol's orbitals, and rSE adds renormalised single excitations. A CCSD(T)-corrected value is RPA+rSE's on the slab, or failing that r²SCAN+rVV10's, plus CCSD(T)'s difference from it on a capped cluster."], "members": [{"member": "Mo(110), with half a layer of O in threefold hollows (2×1)", "note": "0.9 per nm²; C bonded to the surface's Mo at 2.01 Å; in r²SCAN+rVV10 its class is unchecked against measurements; in RPA its class is unchecked against measurements", "RPA": -0.71, "r²SCAN+rVV10": -1.37, "rev-vdW-DF2": -1.27, "vdW-DF2": -0.83, "RPBE": -0.84}, {"member": "Ru(0001), with a quarter layer of O in hcp hollows (2×2)", "note": "1.0 per nm²; C bonded to the surface's Ru at 1.89 Å; in r²SCAN+rVV10 its class is unchecked against measurements; in RPA its class is unchecked against measurements", "RPA": -1.49, "r²SCAN+rVV10": -2.19, "rev-vdW-DF2": -2.02, "vdW-DF2": -1.51, "RPBE": -1.58}, {"member": "W(110), with half a layer of O in threefold hollows (2×1)", "note": "0.9 per nm²; C bonded to the surface's W at 2.01 Å; in r²SCAN+rVV10 its class is unchecked against measurements; in RPA its class is unchecked against measurements", "RPA": -0.84, "r²SCAN+rVV10": -1.49, "rev-vdW-DF2": -1.37, "vdW-DF2": -0.91, "RPBE": -0.97}], "agreement": {"margin": 0.05, "all methods": {"on_each_member's_sign": {"agree": 3, "disagree": 0}, "on_each_pair's_order": {"agree": 3, "disagree": 0}}, "r²SCAN+rVV10 against RPA": {"on_each_member's_sign": {"agree": 3, "disagree": 0}, "on_each_pair's_order": {"agree": 3, "disagree": 0}, "mean_difference": -0.67, "mean_absolute_difference_as_percent_of_the_mean_size": 66.1, "mean_absolute_difference_in_changes_between_members_as_percent_of_their_mean_size": 6.4}, "rev-vdW-DF2 against RPA": {"on_each_member's_sign": {"agree": 3, "disagree": 0}, "on_each_pair's_order": {"agree": 3, "disagree": 0}, "mean_difference": -0.54, "mean_absolute_difference_as_percent_of_the_mean_size": 53.3, "mean_absolute_difference_in_changes_between_members_as_percent_of_their_mean_size": 3.8}, "vdW-DF2 against RPA": {"on_each_member's_sign": {"agree": 3, "disagree": 0}, "on_each_pair's_order": {"agree": 3, "disagree": 0}, "mean_difference": -0.07, "mean_absolute_difference_as_percent_of_the_mean_size": 6.9, "mean_absolute_difference_in_changes_between_members_as_percent_of_their_mean_size": 12.8}, "RPBE against RPA": {"on_each_member's_sign": {"agree": 3, "disagree": 0}, "on_each_pair's_order": {"agree": 3, "disagree": 0}, "mean_difference": -0.117, "mean_absolute_difference_as_percent_of_the_mean_size": 11.5, "mean_absolute_difference_in_changes_between_members_as_percent_of_their_mean_size": 5.1}}}]}